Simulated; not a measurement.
{"series": "Adsorption of TiCl4 on NHx-ended nitrides, beyond DFT", "what_changes": "the nitride", "about": "These values are gathered from the members' own records, and the series may have further members that aren't given here. A pair of members is compared in the methods that have both. The methods disagree on it if two put it in opposite orders, each by more than any stated margin, and it's otherwise too close to tell if one is within that margin. Signs are counted likewise. A percentage is null where the mean size is within the margin. Agreement between methods doesn't show that they're right.", "quantities": [{"quantity": "adsorption energy, in eV", "methods_and_checks": ["Plane-wave PAW DFT, with one adsorbate in a periodic slab's cell. A learned potential proposed the poses, r²SCAN+rVV10 relaxed the best, and the other functionals took its lowest structure, which they relaxed again on metals and left as it was elsewhere, so another form may be lower in them. Each value is for the lowest structure found in which the adsorbate stays whole, counted from the clean slab and the free adsorbate, and is negative for binding. A member that reacted in every start, or in effect in its lowest structure, is missing. Reactions weren't searched for and no barrier was calculated, so a member with no remark on a lower product may be only metastable too. Members can also differ in their cell, as each one's coverage shows, and unlike surfaces in their slab's thickness and in how fully they're ended. The methods beyond DFT are single points on r²SCAN+rVV10's structures. The RPA takes the whole slab and PBEsol's orbitals, and rSE adds renormalised single excitations. A CCSD(T)-corrected value is RPA+rSE's on the slab, or failing that r²SCAN+rVV10's, plus CCSD(T)'s difference from it on a capped cluster."], "members": [{"member": "AlN(0001), with NH₂ on three in four of the top Al atoms and NH₃ on the rest", "note": "1.0 per nm²; Ti bonded to the surface's N at 2.13 Å, hydrogen-bonded; in r²SCAN+rVV10 its class is unchecked against measurements; in RPA+rSE its class is unchecked against measurements; a value beyond DFT has a doubt", "RPA+rSE": -0.87, "RPA": -0.44, "r²SCAN+rVV10": -0.65, "rev-vdW-DF2": -0.39, "RPBE-D3": -0.61, "HSE06-D3": -0.92, "ωB97M-V": -0.73}, {"member": "GaN(0001), with NH₂ on three in four of the top Ga atoms and NH₃ on the rest", "note": "1.0 per nm²; Ti bonded to the surface's N at 2.21 Å, hydrogen-bonded; in r²SCAN+rVV10 its class is unchecked against measurements; in RPA+rSE its class is unchecked against measurements; a value beyond DFT has a doubt", "RPA+rSE": -0.85, "RPA": -0.4, "r²SCAN+rVV10": -0.63, "rev-vdW-DF2": -0.36, "RPBE-D3": -0.52, "HSE06-D3": -0.89, "ωB97M-V": -0.66}], "agreement": {"margin": 0.05, "all methods": {"on_each_member's_sign": {"agree": 2, "disagree": 0}, "on_each_pair's_order": {"agree": 0, "disagree": 0, "too_close_to_tell": 1}}, "RPA against RPA+rSE": {"on_each_member's_sign": {"agree": 2, "disagree": 0}, "on_each_pair's_order": {"agree": 0, "disagree": 0, "too_close_to_tell": 1}, "mean_difference": 0.44, "mean_absolute_difference_as_percent_of_the_mean_size": 51.2, "mean_absolute_difference_in_changes_between_members_as_percent_of_their_mean_size": null}, "r²SCAN+rVV10 against RPA+rSE": {"on_each_member's_sign": {"agree": 2, "disagree": 0}, "on_each_pair's_order": {"agree": 0, "disagree": 0, "too_close_to_tell": 1}, "mean_difference": 0.22, "mean_absolute_difference_as_percent_of_the_mean_size": 25.6, "mean_absolute_difference_in_changes_between_members_as_percent_of_their_mean_size": null}, "rev-vdW-DF2 against RPA+rSE": {"on_each_member's_sign": {"agree": 2, "disagree": 0}, "on_each_pair's_order": {"agree": 0, "disagree": 0, "too_close_to_tell": 1}, "mean_difference": 0.485, "mean_absolute_difference_as_percent_of_the_mean_size": 56.4, "mean_absolute_difference_in_changes_between_members_as_percent_of_their_mean_size": null}, "RPBE-D3 against RPA+rSE": {"on_each_member's_sign": {"agree": 2, "disagree": 0}, "on_each_pair's_order": {"agree": 0, "disagree": 0, "too_close_to_tell": 1}, "mean_difference": 0.295, "mean_absolute_difference_as_percent_of_the_mean_size": 34.3, "mean_absolute_difference_in_changes_between_members_as_percent_of_their_mean_size": null}, "HSE06-D3 against RPA+rSE": {"on_each_member's_sign": {"agree": 2, "disagree": 0}, "on_each_pair's_order": {"agree": 0, "disagree": 0, "too_close_to_tell": 1}, "mean_difference": -0.045, "mean_absolute_difference_as_percent_of_the_mean_size": 5.2, "mean_absolute_difference_in_changes_between_members_as_percent_of_their_mean_size": null}, "ωB97M-V against RPA+rSE": {"on_each_member's_sign": {"agree": 2, "disagree": 0}, "on_each_pair's_order": {"agree": 0, "disagree": 0, "too_close_to_tell": 1}, "mean_difference": 0.165, "mean_absolute_difference_as_percent_of_the_mean_size": 19.2, "mean_absolute_difference_in_changes_between_members_as_percent_of_their_mean_size": null}}}]}